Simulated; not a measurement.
{"property": "local vibrational modes of a defect", "host": "zinc-blende ZnS", "formula": "ZnS", "defect": "Ag on a site of Zn paired with an interstitial H", "symbol": "Ag_Zn–H_i", "charge": "0", "space_group_of_the_host": "F-43m", "series": ["Local modes of an interstitial H paired with another defect, in zinc-blende ZnS", "Local modes of Ag_Zn–H_i in zinc-blende ZnS, by charge", "Local modes of Ag_Zn–H_i(0) across hosts"], "method": "Every value is calculated by DFT, and not measured, in the plane-wave PAW program VASP 6.6.1, and is in the meta-GGA r²SCAN unless it's under another method's name. The cell has 64 sites, on the lattice of r²SCAN in our DFT code, with a shifted 2×2×2 k-mesh, a cutoff of 500 eV and the PAW files Ag_sv_GW, H_GW, S_GW and Zn_GW. Each run began with a rough one in PBEsol. The form and spin that it starts from were the lowest at this charge in HSE06, in a search of many sites, shapes and spins in our DFT code, on an earlier build, in which this charge is stable for some Fermi levels. That leaves out states whose carrier spreads into the host's bands. Such a search misses a lower form in about 4% of cases. r²SCAN relaxed that start, and moved the light atom (H#1) by ±0.02 Å along three axes. The other force constants began as the perfect supercell's in r²SCAN, with guessed springs for new bonds. Those that a local mode needs were then calculated, by further moves along it, until at least 95% of it lay along calculated moves. That analysis is by our own code. To compare methods, r²SCAN, the screened hybrid HSE06 and the GGAs PBEsol and RPBE were each set to relax the defect in a cell of 64 sites with one k-point, and to move it there along the highest of those modes, up to three (only the highest of a degenerate set), allowing for a small change in their shape. All keep that one lattice. Each method's own would change its values. A stretch's anharmonic levels solve Schrödinger's equation on r²SCAN's curve along that mode alone. That leaves out its coupling to bends, rotation and the neighbours' own motion, which matters most for H between two atoms or in a strong hydrogen bond. There is no dispersion term, spin–orbit coupling, temperature or zero-point expansion of the lattice.", "lab_check": "For modes of H, r²SCAN passed a check against 43 measured lines, mostly stretches, in Si, Ge, III–V and II–VI compounds and oxides. Taking the anharmonic fundamental where one is given, it was 3.3% off on average and 12% at worst, and its changes between defects in one host were 15% off, with the right sign in all 61 that were over 3%. Ten of those stretches have only a harmonic value, which was 5% too high on average. With the same anharmonic shifts, HSE06 was about 4% off (mostly too high), PBEsol 6% (mostly too low) and RPBE 3%. Over both H and heavier atoms, 45 isotope shifts were 4.6% off. Most of the measured lines were read in abstracts, reviews and tables, and no mode in a gap of the host's bands was among them.", "known_error": "No larger cell was tried in this host. In silicon, a cell of this size with this k-mesh mostly gave wavenumbers up to 3% lower than one of 216 sites, and another structure for H beside Pt or Ag. Harder PAW files at 950 eV changed 115 defects' modes by 0.5% on average and 7% at most. Moving every atom changed three defects' by at most 0.2%. A mode near a band's edge can count as local in one cell and not in another, and one can be missed if it's weakly localised, above all in a gap, or if it lies mostly on a displaced neighbour. Under 1,000 cm⁻¹ HSE06's values, which come from its forces, are now and then rough. ", "definitions": "A local mode here lies outside the perfect crystal's phonon bands (over 1% above their top, or in a gap and 2.5% clear of them), and has at least 30% of its kinetic energy on the light atoms and their neighbours. The defect's other atoms may have modes of their own, which are given apart, and only where they were calculated and lie over 2% above the bands. The point group is that of the atoms within about 3 Å of the defect, to 0.05 Å. Modes that it makes degenerate are given as one, at their mean, since the cell's shape and its k-points can split them, and can lower the point group too. Wavenumbers are harmonic unless they're called anharmonic, and are for each element's commonest isotope. Whether a mode shows in infrared absorption or Raman scattering isn't calculated. A light atom's force constants and own wavenumbers are with every other atom held, along its three principal axes, and aren't lines of a spectrum. Its quartiles are those of the wavenumbers among which its kinetic energy along that axis is shared once all atoms move. Inside the host's bands these are rough, since they rest mostly on the perfect crystal's force constants, and are no sharp lines. A small v is a vacancy.", "structure_in_r²SCAN": {"shape": "One Ag lies 0.74 Å from a 4-fold site of Zn, with 1 H at 2.00 Å and 3 S at 2.41 Å. One H lies between the sites, with 1 S at 1.37 Å. Those two atoms are 2.00 Å apart.", "point_group": "C3v", "atoms_Å": {"H#1": "0.000 0.000 0.000", "S#2": "0.791 0.791 0.790", "Ag#3": "-1.155 -1.154 -1.156", "Zn#4": "2.042 2.042 -0.807", "Zn#5": "2.042 -0.806 2.042", "Zn#6": "-0.807 2.043 2.041"}, "largest_force_left_eV/Å": 0.008}, "electrons_in_r²SCAN": {"net_spin_μB": 0, "least_gap_within_one_spin_at_the_k_point_eV": 3.33, "energies_of_other_net_spins_above_it_unrelaxed_with_64_sites_and_one_k_point_eV": {"2 μB": 3.37}}, "top_of_the_host's_phonon_bands_in_r²SCAN": "352 cm⁻¹, from the force constants of a perfect cell of 216 sites. Those lack the long-range field of the longest longitudinal optical waves, which may lie higher, or in a gap. Without that field a gap among the optical bands can also close, and a mode in it then isn't listed.", "local_modes": [{"r²SCAN_wavenumber_cm⁻¹": 2336, "degeneracy": 1, "lies": "565% above the host's phonon bands", "motion": "It mainly stretches S#2–H#1.", "shares_of_its_kinetic_energy": {"H#1": 0.97, "S#2": 0.03}, "moves_for_a_longest_of_1": {"H#1": "-0.58 -0.58 -0.58"}, "changes_of_bonds_with_those_moves": {"H#1–S#2": 1.03, "H#1–Ag#3": -1.0}, "direction_of_H#1's_move": "0° from a ⟨111⟩ direction", "isotopes_in_r²SCAN": [{"change": "D in place of H at H#1", "wavenumber_cm⁻¹": 1677, "shift_cm⁻¹": -658.8, "ratio_of_H's_to_D's": 1.393}, {"change": "³⁴S in place of ³²S at S#2", "wavenumber_cm⁻¹": 2334, "shift_cm⁻¹": -2.1}], "anharmonic_in_r²SCAN": {"fundamental_cm⁻¹": 2189, "change_from_the_harmonic_%": -6.3, "first_overtone_cm⁻¹": 4268, "fundamental_with_D_cm⁻¹": 1597, "ratio_of_H's_to_D's": 1.37, "change_in_S#2–H#1_in_Å_and_energy_in_eV": ["-0.309 1.839", "-0.155 0.328", "0.000 0.000", "0.155 0.169", "0.309 0.515", "0.464 0.963"]}, "by_method_with_64_sites_and_one_k_point_cm⁻¹": {"r²SCAN": 2338, "HSE06": 2501, "PBEsol": 2191, "RPBE": 2298}, "methods'_range_as_%_of_their_mean": 13.3}, {"r²SCAN_wavenumber_cm⁻¹": 519, "degeneracy": 2, "split_in_this_cell_into_cm⁻¹": [519, 518], "lies": "48% above the host's phonon bands", "motion": "H#1 moves across its bond to S#2: a bend, or wag.", "shares_of_its_kinetic_energy": {"H#1": 0.92, "S#2": 0.06}, "isotopes_in_r²SCAN": [{"change": "D in place of H at H#1", "wavenumber_cm⁻¹": 386, "shift_cm⁻¹": -132.2, "ratio_of_H's_to_D's": 1.342}], "by_method_with_64_sites_and_one_k_point_cm⁻¹": {"r²SCAN": 522, "HSE06": 515, "PBEsol": 527, "RPBE": 522}, "methods'_range_as_%_of_their_mean": 2.3}, {"r²SCAN_wavenumber_cm⁻¹": 260, "degeneracy": 2, "split_in_this_cell_into_cm⁻¹": [260, 260], "lies": "in the gap between the host's phonon bands, from 219 to 274 cm⁻¹", "motion": "It's mostly a motion of other atoms, with under a tenth of its kinetic energy on H#1.", "shares_of_its_kinetic_energy": {"S#2": 0.64, "Zn#4": 0.06, "Zn#5": 0.06, "Zn#6": 0.06, "H#1": 0.05}, "isotopes_in_r²SCAN": [{"change": "D in place of H at H#1", "wavenumber_cm⁻¹": 252, "shift_cm⁻¹": -8.0, "ratio_of_H's_to_D's": 1.032}], "by_method_with_64_sites_and_one_k_point_cm⁻¹": {"r²SCAN": 262, "HSE06": 262, "PBEsol": 258, "RPBE": 266}, "methods'_range_as_%_of_their_mean": 2.8}, {"r²SCAN_wavenumber_cm⁻¹": 230, "degeneracy": 1, "lies": "in the gap between the host's phonon bands, from 219 to 274 cm⁻¹", "motion": "It's mostly a motion of other atoms, with under a tenth of its kinetic energy on H#1.", "shares_of_its_kinetic_energy": {"S#2": 0.68, "Zn#4": 0.06, "Zn#5": 0.06, "Zn#6": 0.05, "H#1": 0.02}, "moves_for_a_longest_of_1": {"H#1": "0.57 0.56 0.55", "S#2": "0.58 0.58 0.57", "Ag#3": "-0.05 -0.05 -0.05", "Zn#4": "-0.14 -0.14 0.04", "Zn#5": "-0.14 0.04 -0.14", "Zn#6": "0.04 -0.14 -0.14"}, "changes_of_bonds_with_those_moves": {"H#1–Ag#3": 1.07}, "isotopes_in_r²SCAN": [{"change": "D in place of H at H#1", "wavenumber_cm⁻¹": 227, "shift_cm⁻¹": -2.2, "ratio_of_H's_to_D's": 1.01}, {"change": "³⁴S in place of ³²S at S#2", "wavenumber_cm⁻¹": 225, "shift_cm⁻¹": -4.4}]}], "light_atoms_in_r²SCAN": [{"atom": "H#1", "neighbours_Å": {"S#2": 1.37, "Ag#3": 2.001}, "angle_between_them_°": 180, "principal_axes": [{"axis": "-0.58 -0.58 -0.58", "force_constant_eV/Å²": 19.6, "own_wavenumber_cm⁻¹": 2301, "quartiles_cm⁻¹": [2340, 2340, 2340]}, {"axis": "0.50 -0.81 0.30", "force_constant_eV/Å²": 0.94, "own_wavenumber_cm⁻¹": 503, "quartiles_cm⁻¹": [520, 520, 520]}, {"axis": "-0.64 -0.12 0.76", "force_constant_eV/Å²": 0.93, "own_wavenumber_cm⁻¹": 502, "quartiles_cm⁻¹": [520, 520, 520]}], "harmonic_zero_point_energy_saved_by_D_meV": 59}], "bonds_by_method_with_64_sites_and_one_k_point_Å": {"H#1–S#2": {"r²SCAN": 1.369, "HSE06": 1.356, "PBEsol": 1.394, "RPBE": 1.376}}, "host_crystal": {"primitive_cell_Å": ["2.6951 -2.6951 0.0000", "-2.6951 0.0000 -2.6951", "2.6951 2.6951 0.0000"], "supercell_matrices": {"64 sites": [[-2, 0, 2], [-2, 0, -2], [-2, -4, -2]]}}, "run_times": ["r²SCAN relaxation, force constants and local modes, in VASP, in the small cell, on a 2×2×2 k-mesh (65 atoms): 5,139 s on 32 vCPUs (Intel Xeon).", "r²SCAN relaxation and displacements, in VASP, in the small cell (65 atoms): 1,484 s on 16 vCPUs (Intel Xeon).", "HSE06 relaxation and displacements, in VASP, in the small cell (65 atoms): 3,496 s on 32 vCPUs (AMD EPYC).", "PBEsol relaxation and displacements, in VASP, in the small cell (65 atoms): 713 s on 16 vCPUs (AMD EPYC).", "RPBE relaxation and displacements, in VASP, in the small cell (65 atoms): 589 s on 16 vCPUs (AMD EPYC).", "r²SCAN single point at another spin, in VASP, in the small cell (65 atoms): 254 s on 16 vCPUs (Intel Xeon)."]}